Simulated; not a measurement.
{"reaction": "SiHCl3 + SiHCl → SiHCl2SiHCl2", "what": "Insertion in the gas: SiHCl inserts into the Si–Cl bond.", "about": "One reaction of two uncharged molecules in the gas. The first is a precursor for atomic layer or chemical vapour deposition, a fragment of one or the product of its earlier exchanges, and the other a co-reactant, etchant, by-product or radical that it may meet. Such reactions run where doses overlap, and are only analogues of those on a surface. The reaction was listed by rule, so the same pair may react faster in another way, and its molecules may never have been made. Each is taken as a monomer, though some, such as BH3 and many of Al's, dimerise. Formulas show which atoms are joined, and no multiple bonds.", "method": {"program": "PySCF 2.15.1, in Gaussian basis sets with density fitting. Elements beyond Kr have scalar-relativistic core potentials, and lighter ones no relativity.", "search": "The learned potential OrbMol-v2 searched each molecule's shapes, conformers and spins. It sought the path from random guesses with the bonds half made, and by drawing the free molecules together, and followed each saddle down on both sides. Isomers of one complex are taken to interconvert freely.", "structures": "The lowest few forms of each molecule and the lowest path's saddles were relaxed in ωB97X-D3(BJ), in def2-TZVP with def2-SVP on C and H. So were that path's intermediates, and the reactants' complex and the deepest one where the potential binds them by over 34 kJ/mol, in one whole spin. That functional also gave the harmonic vibrations (by finite differences), the dipoles, the Mayer bond orders and the Hirshfeld charges, whose free atoms are spherical, spin-restricted Hartree–Fock ones.", "energies": "Single points on those structures in def2-TZVPD, with no counterpoise correction. ωB97M-V is the main method, and each molecule has the spin that is lowest in it. Open shells are unrestricted, and so is a singlet saddle, pair's complex or molecule with a partly filled d shell, where ωB97X-D3(BJ) finds that lower. Those states were tested for stability only in that functional, from which the others start. The d⁰ molecules of Cr, Ru and Os were tested too, unless a doubt says otherwise, but are taken as open shells only where all four functionals prefer that by 8 kJ/mol or more, since exact exchange favours it. Other singlet molecules are restricted and untested. r²SCAN has no exact exchange, and usually puts barriers too low. Spin–orbit coupling is left out, but for the levels of free O, OH and halogen atoms, which are from separate first-order PBE0 runs in our DFT code.", "CCSD(T)": "On restricted Hartree–Fock orbitals with a frozen core, in def2-TZVPP, plus MP2's change on going to def2-QZVPP. It isn't extrapolated to a complete basis. Transition metals' outer s and p shells, and the d shells of Ga to Br and In to I, are correlated in these valence bases with no counterpoise correction, which overbinds their saddles and complexes (by up to 26 kJ/mol, or 39%, in a few tests in MP2).", "thermal_terms": "Ideal gases at 1 bar, of rigid rotors with unscaled harmonic vibrations, each in one conformer. The entropy of modes under about 100 cm⁻¹ is damped by Grimme's formula. All the methods share these terms.", "rates": "Transition-state theory from the free reactants over each saddle, with Eckart's tunnelling. That is in series with their meeting, as hard spheres 5 Å across, and with the products' parting, by detailed balance with such a meeting (or for a single product, with its falling apart at kT/h). They're forward rates, in the limit of high pressure, with any complex in a steady state. An error of 10 kJ/mol changes one eightfold at 300 °C. The shared entropies' error can be tenfold too, and isn't in the spread."}, "known_errors": ["Against measurements on small molecules, ωB97M-V missed three of our five marks. Its reaction enthalpies are off by 7 kJ/mol on average (8%) in 27 cases with no transition metal, which passed, and by 20 (24%) in 14 with one, which missed. Its 16 rates of abstraction are off threefold on average, which passed. Its 12 other rates are off twentyfold, and their changes between like cases by 106%, which missed. The worst are its only two of transition metals: Ti(NMe2)4 with NH3 is ten million times too slow, for no known reason, and Fe(CO)4 with H2, which changes spin, 20,000 times too fast. Its 20 activation energies are off by 7 kJ/mol (42%), which missed. In that order CCSD(T), which lacks that Ti case, is off by 6%, 16%, elevenfold, eightfold and 21%. Four more cases have no calculated rate. Nearly all the rates are of silanes and germanes, and none is of Mo, W, Ru, Rh or Ir, nor of an exchange between centres, a silylation, an addition to an oxo or a transfer of O.", "In 47 random cases with a rate, most of them small, a separate search from other random starts gave one over ten times higher in 1 (2%), by 300,000 times, and over ten times lower in 2.", "DFT refines only the potential's lowest saddle for a stage, unless that fails. "], "molecules": {"SiHCl3": {"spin": "singlet", "reacting_bonds": ["Si–Cl 2.03 Å, order 1.22"], "charges_e": ["Si +0.35"], "dipole_D": 0.83, "symmetry_number": 3}, "SiHCl": {"spin": "singlet", "dipole_D": 1.05, "symmetry_number": 1}, "SiHCl2SiHCl2": {"spin": "singlet", "reacting_bonds": ["Si–Si 2.32 Å, order 0.90", "Si–Cl 2.04 Å, order 1.18"], "charges_e": ["Si +0.26", "Si +0.26"], "dipole_D": 0.0, "symmetry_number": 2}}, "the_parted_bond_in_the_product": "Si–Cl 3.53 Å, order 0.03", "reaction_enthalpy_at_298_K_kJ_mol": {"ωB97M-V": -170.8, "PW6B95-D3(BJ)": -183.6, "PBE0-D3(BJ)": -199.6, "r²SCAN-D4": -199.8, "CCSD(T)": -178.2, "range": "29.0 kJ/mol, 16% of their mean size", "signs": "agree"}, "of_which_zero_point_kJ_mol": 9.5, "reaction_entropy_at_298_K_J_mol_K": -164.1, "ωB97M-V_reaction_free_energy_at_1_bar_kJ_mol": {"100 °C": -108.7, "200 °C": -91.2, "300 °C": -73.7, "400 °C": -56.3}, "paths": [{"whole_spin": "singlet", "tries": 192, "path": "The lowest found. A lower one may exist.", "stages": [{"saddle_between": "the reactants' complex and the product, by descents in DFT", "imaginary_mode_cm-1": "183i", "enthalpy_over_the_free_reactants_at_298_K_kJ_mol": {"ωB97M-V": 10.1, "PW6B95-D3(BJ)": -4.9, "PBE0-D3(BJ)": -14.6, "r²SCAN-D4": -14.3, "CCSD(T)": 15.9, "range": "30.5 kJ/mol, 255% of their mean size", "signs": "differ"}, "of_which_zero_point_kJ_mol": 4.9, "entropy_at_298_K_J_mol_K": -163.0, "parting": ["Si–Cl 2.16 Å, order 0.85"], "forming": ["Si–Si 2.59 Å, order 0.56", "Si–Cl 2.41 Å, order 0.54"], "charge_on_the_first_reactants_atoms_e": 0.0, "structure_Å": "Cl 0.00 0.00 0.00; Si -0.55 -1.14 1.64; H -2.00 -0.94 1.66; Cl 0.15 -3.03 0.85; Cl 0.65 -0.35 3.09; Si -0.89 -3.31 3.00; H 0.18 -4.21 3.54; Cl -2.40 -4.64 2.55"}]}], "rates": {"°C": [100, 200, 300, 400], "log10_rate_constant_cm3_per_molecule_and_s": {"ωB97M-V": [-16.4, -16.0, -15.7, -15.4], "PW6B95-D3(BJ)": [-14.3, -14.3, -14.3, -14.3], "PBE0-D3(BJ)": [-13.0, -13.3, -13.4, -13.5], "r²SCAN-D4": [-13.0, -13.3, -13.5, -13.6], "CCSD(T)": [-17.2, -16.6, -16.2, -15.9], "range": [4.2, 3.3, 2.8, 2.4]}, "ωB97M-V_log10_chance_per_collision": [-6.9, -6.6, -6.3, -6.1], "ωB97M-V_limited_at_300_°C_by": "a saddle", "ωB97M-V_tunnelling_factor_at_the_highest_saddle": [1.0, 1.0, 1.0, 1.0]}, "doubts": ["A single product has to lose its energy in collisions, so at a reactor's low pressure the rate can be far lower, or the product may fall apart in another way."], "run_times": ["search over shapes, conformers and spins, with the learned potential OrbMol-v2, 3 runs (3 to 8 atoms): 14 to 16 s each on 4 vCPUs (AMD EPYC).", "ωB97X-D3(BJ) relaxations and vibrations, and single points in four functionals, in PySCF, 2 runs (5 to 8 atoms): 83 to 403 s each on 8 vCPUs (AMD EPYC, Intel Xeon).", "ωB97X-D3(BJ) relaxations and vibrations, and single points in four functionals, in PySCF (3 atoms): 33 s on 4 vCPUs (AMD EPYC).", "search for a reaction's path, with the learned potential OrbMol-v2, 2 runs (8 atoms): 128 to 215 s each on 16 vCPUs (AMD EPYC).", "ωB97X-D3(BJ) saddle search and vibrations, and single points in four functionals, in PySCF (8 atoms): 1,451 s on 8 vCPUs (AMD EPYC).", "CCSD(T) in a triple-zeta basis, and MP2 in that and a quadruple-zeta one, in PySCF, 2 runs (8 atoms): 556 to 663 s each on 8 vCPUs (AMD EPYC).", "CCSD(T) in a triple-zeta basis, and MP2 in that and a quadruple-zeta one, in PySCF, 2 runs (3 to 5 atoms): 40 to 143 s each on 4 vCPUs (AMD EPYC)."]}